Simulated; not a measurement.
{"material": "amorphous Ge₃₁As₁₂Se₅₇", "family": "chalcogenide glasses", "design": {"Ge": 31, "As": 12, "Sb": 0, "Si": 0, "Ga": 0, "chalcogens": {"Se": 100}}, "nominal_atomic_percent": {"Ge": 31, "As": 12, "Se": 57.0}, "method": "One small cell of this glass, which a learned potential quenched from the melt. r²SCAN-D3 in the DFT code relaxed the atoms without spin, in a cell whose volume the potential had set, and HSE06 was run on the result. A gap lies between a cell's highest filled and lowest empty levels at Γ. The gap without tail states leaves about four orbitals per hundred atoms out of each band. The formation energy is from the elements' crystals, with no correction. The quench is many orders of magnitude faster than any real melt's, and the glass has no hydrogen or pores, so a deposited film may be denser or lighter. This composition may crystallise or unmix when it is really melted. In tests r²SCAN-D3 lowered the potential's resting cells by 20 to 75 meV/atom, so the potential's structures are approximate.", "check_against_measurements": "None of these values has been checked against measurements.", "atoms_in_the_cell": {"As": 10, "Ge": 25, "Se": 46}, "shows_crystalline_order": false, "formation_energy_ev_per_atom": -0.136, "r2scan_gap_ev": 0.53, "r2scan_gap_without_tail_states_ev": 1.654, "hse06_gap_ev": 0.905, "hse06_gap_without_tail_states_ev": 2.136, "relaxation": {"converged": true, "steps": 28, "energy_change_ev": -3.278, "largest_force_left_ev_per_angstrom": 0.037}, "structure_from_the_learned_potential": {"cubic_cell_side_angstrom": 13.417, "positions_angstrom": {"As": [[9.883, 1.932, 6.468], [11.836, 4.631, 7.946], [10.984, 6.918, 8.641], [12.332, 7.065, 10.77], [3.004, 10.143, 7.111], [13.276, 2.358, 0.853], [8.808, 4.342, 9.734], [12.29, 8.625, 7.382], [0.239, 8.291, 4.001], [11.985, 1.535, 12.305]], "Ge": [[4.919, 3.435, 4.131], [12.886, 7.261, 1.906], [5.663, 9.542, 3.025], [1.361, 12.664, 13.13], [6.451, 6.466, 3.307], [0.771, 7.118, 7.559], [6.544, 11.729, 6.049], [8.338, 2.142, 8.501], [8.071, 12.336, 9.35], [4.747, 10.907, 10.563], [1.104, 13.044, 6.573], [5.314, 7.739, 11.804], [0.961, 12.955, 9.635], [3.173, 1.91, 11.582], [7.918, 9.382, 10.416], [7.291, 7.548, 13.279], [11.105, 13.177, 1.863], [12.75, 4.695, 0.301], [2.358, 2.052, 4.513], [8.171, 13.159, 3.863], [13.183, 10.248, 2.536], [3.886, 1.586, 1.256], [5.695, 4.417, 10.532], [1.687, 9.071, 12.88], [9.163, 8.264, 2.509]], "Se": [[1.377, 11.145, 11.124], [2.984, 3.404, 0.007], [6.333, 13.224, 7.929], [11.536, 8.153, 5.118], [0.333, 1.656, 5.616], [12.741, 12.383, 8.017], [9.576, 0.626, 9.923], [12.106, 11.992, 3.669], [11.382, 5.486, 2.089], [2.42, 0.452, 2.75], [1.18, 6.201, 0.629], [4.193, 9.646, 12.73], [5.922, 2.384, 2.227], [4.167, 0.045, 12.789], [6.37, 4.986, 5.118], [2.73, 7.826, 6.465], [11.421, 2.054, 2.338], [1.865, 10.748, 1.438], [10.137, 4.304, 6.273], [1.131, 6.725, 9.872], [11.772, 4.813, 11.543], [8.877, 11.588, 5.491], [5.83, 12.628, 3.955], [8.294, 1.975, 4.666], [9.114, 10.312, 8.607], [4.301, 1.911, 5.867], [4.516, 7.374, 2.409], [8.789, 12.79, 1.617], [8.002, 5.922, 1.57], [2.79, 0.039, 8.227], [7.622, 3.805, 11.772], [2.03, 11.32, 5.211], [6.891, 5.379, 8.715], [7.517, 8.315, 4.428], [5.762, 8.625, 9.595], [11.908, 9.174, 0.792], [7.154, 11.476, 11.482], [9.085, 7.801, 11.715], [0.246, 5.108, 6.441], [0.739, 1.625, 10.853], [2.724, 4.238, 3.666], [7.496, 9.604, 1.137], [4.493, 2.534, 9.711], [5.305, 9.744, 6.381], [4.025, 5.819, 11.506], [11.938, 12.608, 13.055]]}}, "structure_relaxed_by_dft": {"cubic_cell_side_angstrom": 13.417, "positions_angstrom": {"As": [[9.908, 2.177, 6.513], [11.886, 4.567, 7.925], [11.071, 6.828, 8.533], [12.462, 7.192, 10.633], [3.115, 10.043, 7.062], [13.269, 2.359, 0.649], [8.746, 4.225, 9.586], [12.289, 8.476, 7.177], [13.414, 8.323, 3.719], [11.748, 1.732, 12.191]], "Ge": [[4.435, 3.615, 4.38], [12.687, 7.412, 1.532], [6.039, 9.426, 2.553], [1.881, 12.832, 13.35], [6.484, 6.42, 3.727], [0.905, 7.194, 7.511], [6.467, 11.727, 6.148], [7.973, 2.225, 8.196], [8.145, 12.244, 9.37], [5.06, 10.996, 10.898], [0.906, 12.86, 6.732], [5.51, 7.611, 11.905], [0.723, 12.89, 9.789], [3.16, 1.54, 11.589], [8.06, 9.242, 10.327], [7.586, 6.796, 13.207], [10.861, 0.015, 1.681], [13.05, 4.745, 13.362], [1.914, 2.081, 4.658], [8.075, 13.401, 4.061], [13.033, 10.356, 2.309], [3.84, 1.657, 1.486], [5.662, 4.42, 10.525], [1.712, 9.232, 12.84], [9.306, 7.725, 2.725]], "Se": [[1.905, 11.395, 11.246], [3.129, 3.267, 13.331], [6.019, 12.623, 8.329], [11.417, 7.903, 4.952], [13.325, 1.37, 5.725], [12.69, 11.917, 8.187], [9.44, 0.711, 9.583], [12.077, 12.218, 3.366], [11.147, 5.721, 1.048], [2.314, 0.516, 2.922], [1.26, 6.357, 0.69], [4.36, 9.459, 12.995], [5.689, 2.688, 2.569], [4.446, 13.156, 0.18], [5.695, 5.165, 5.574], [2.831, 7.792, 6.282], [11.267, 2.327, 2.062], [1.908, 10.659, 1.534], [10.53, 4.48, 5.964], [1.182, 7.887, 9.796], [12.778, 4.805, 11.006], [8.811, 11.784, 5.674], [5.746, 13.045, 4.325], [8.693, 2.221, 4.409], [9.213, 10.242, 8.54], [3.774, 2.14, 6.121], [4.804, 7.231, 2.335], [8.558, 12.886, 1.782], [8.302, 5.421, 2.67], [2.512, 0.091, 8.351], [7.628, 3.789, 11.722], [1.934, 11.28, 5.292], [6.866, 5.545, 8.808], [7.626, 8.37, 4.524], [5.761, 8.782, 9.694], [11.988, 9.418, 0.38], [7.594, 11.284, 11.604], [9.151, 7.523, 11.371], [0.74, 4.871, 7.22], [0.056, 1.644, 10.473], [2.211, 4.216, 3.649], [7.985, 9.013, 0.952], [4.483, 2.503, 9.809], [5.299, 9.641, 6.076], [3.986, 5.88, 11.34], [11.595, 12.834, 12.907]]}}, "run_times": ["a learned potential's quench at 0.5 K/ps in LAMMPS, 4 melts to a run, 4 runs (400 atoms): 7,455 to 8,074 s each on 4 vCPUs (AMD EPYC).", "a learned potential's quench of 6 small cells in LAMMPS (81 atoms): 319 s on 4 vCPUs (AMD EPYC).", "r²SCAN-D3 relaxation, 6 runs (78 to 81 atoms): 129 to 376 s each on 16 vCPUs (AMD EPYC).", "r²SCAN-D3 single point, 6 runs (78 to 81 atoms): 9 to 25 s each on 16 vCPUs (AMD EPYC, Intel Xeon).", "HSE06 single point, 6 runs (78 to 81 atoms): 32 to 63 s each on 16 vCPUs (AMD EPYC, Intel Xeon)."]}